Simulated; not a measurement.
{"reaction": "Cu(Me-amd) + SiH2Cl2 → CuCl + SiH2ClN(C(CH3)(NCH3))(CH3)", "what": "Exchange of ligands in the gas: Me-amd on Cu changes places with Cl on the Si of SiH2Cl2.", "abbreviations": {"Me-amd": "N,N'-dimethylacetamidinate, C4H9N2"}, "about": "One reaction of two uncharged molecules in the gas. The first is a precursor for atomic layer or chemical vapour deposition, a fragment of one or the product of its earlier exchanges, and the other a co-reactant, etchant, by-product or radical that it may meet. Such reactions run where doses overlap, and are only analogues of those on a surface. The reaction was listed by rule, so the same pair may react faster in another way, and its molecules may never have been made. Each is taken as a monomer, though some, such as BH3 and many of Al's, dimerise. Formulas show which atoms are joined, and no multiple bonds.", "method": {"program": "PySCF 2.15.1, in Gaussian basis sets with density fitting. Elements beyond Kr have scalar-relativistic core potentials, and lighter ones no relativity.", "search": "The learned potential OrbMol-v2 searched each molecule's shapes, conformers and spins. It sought the path from random guesses with the bonds half made, and by drawing the free molecules together, and followed each saddle down on both sides. Isomers of one complex are taken to interconvert freely.", "structures": "The lowest few forms of each molecule and the lowest path's saddles were relaxed in ωB97X-D3(BJ), in def2-TZVP with def2-SVP on C and H. So were that path's intermediates, and the reactants' complex and the deepest one where the potential binds them by over 34 kJ/mol, in one whole spin. That functional also gave the harmonic vibrations (by finite differences), the dipoles, the Mayer bond orders and the Hirshfeld charges, whose free atoms are spherical, spin-restricted Hartree–Fock ones.", "energies": "Single points on those structures in def2-TZVPD, with no counterpoise correction. ωB97M-V is the main method, and each molecule has the spin that is lowest in it. Open shells are unrestricted, and so is a singlet saddle, pair's complex or molecule with a partly filled d shell, where ωB97X-D3(BJ) finds that lower. Those states were tested for stability only in that functional, from which the others start. The d⁰ molecules of Cr, Ru and Os were tested too, unless a doubt says otherwise, but are taken as open shells only where all four functionals prefer that by 8 kJ/mol or more, since exact exchange favours it. Other singlet molecules are restricted and untested. r²SCAN has no exact exchange, and usually puts barriers too low. Spin–orbit coupling is left out, but for the levels of free O, OH and halogen atoms, which are from separate first-order PBE0 runs in our DFT code.", "CCSD(T)": "On restricted Hartree–Fock orbitals with a frozen core, in def2-TZVPP, plus MP2's change on going to def2-QZVPP. It isn't extrapolated to a complete basis. Transition metals' outer s and p shells, and the d shells of Ga to Br and In to I, are correlated in these valence bases with no counterpoise correction, which overbinds their saddles and complexes (by up to 26 kJ/mol, or 39%, in a few tests in MP2).", "thermal_terms": "Ideal gases at 1 bar, of rigid rotors with unscaled harmonic vibrations, each in one conformer. The entropy of modes under about 100 cm⁻¹ is damped by Grimme's formula. All the methods share these terms.", "rates": "Transition-state theory from the free reactants over each saddle, with Eckart's tunnelling. That is in series with their meeting, as hard spheres 5 Å across, and with the products' parting, by detailed balance with such a meeting (or for a single product, with its falling apart at kT/h). They're forward rates, in the limit of high pressure, with any complex in a steady state. An error of 10 kJ/mol changes one eightfold at 300 °C. The shared entropies' error can be tenfold too, and isn't in the spread."}, "known_errors": ["Against measurements on small molecules, ωB97M-V missed three of our five marks. Its reaction enthalpies are off by 7 kJ/mol on average (8%) in 27 cases with no transition metal, which passed, and by 20 (24%) in 14 with one, which missed. Its 16 rates of abstraction are off threefold on average, which passed. Its 12 other rates are off twentyfold, and their changes between like cases by 106%, which missed. The worst are its only two of transition metals: Ti(NMe2)4 with NH3 is ten million times too slow, for no known reason, and Fe(CO)4 with H2, which changes spin, 20,000 times too fast. Its 20 activation energies are off by 7 kJ/mol (42%), which missed. In that order CCSD(T), which lacks that Ti case, is off by 6%, 16%, elevenfold, eightfold and 21%. Four more cases have no calculated rate. Nearly all the rates are of silanes and germanes, and none is of Mo, W, Ru, Rh or Ir, nor of an exchange between centres, a silylation, an addition to an oxo or a transfer of O.", "In 47 random cases with a rate, most of them small, a separate search from other random starts gave one over ten times higher in 1 (2%), by 300,000 times, and over ten times lower in 2.", "DFT refines only the potential's lowest saddle for a stage, unless that fails. "], "molecules": {"Cu(Me-amd)": {"spin": "singlet", "reacting_bonds": ["Cu–N 2.03 Å, order 0.47; summed over that group's 2 donor atoms, 0.94"], "charges_e": ["Cu +0.38"], "dipole_D": 0.59, "symmetry_number": 1}, "SiH2Cl2": {"spin": "singlet", "reacting_bonds": ["Si–Cl 2.04 Å, order 1.18"], "charges_e": ["Si +0.35"], "dipole_D": 1.23, "symmetry_number": 2}, "CuCl": {"spin": "singlet", "reacting_bonds": ["Cu–Cl 2.08 Å, order 0.94"], "charges_e": ["Cu +0.42"], "dipole_D": 5.57, "symmetry_number": 1}, "SiH2ClN(C(CH3)(NCH3))(CH3)": {"spin": "singlet", "reacting_bonds": ["Si–N 1.79 Å, order 0.88; summed over that group's 2 donor atoms, 1.37"], "charges_e": ["Si +0.33"], "dipole_D": 6.37, "symmetry_number": 1}}, "reaction_enthalpy_at_298_K_kJ_mol": {"ωB97M-V": -63.4, "PW6B95-D3(BJ)": -65.0, "PBE0-D3(BJ)": -65.7, "r²SCAN-D4": -51.7, "CCSD(T)": -46.7, "range": "19.0 kJ/mol, 32% of their mean size", "signs": "agree"}, "of_which_zero_point_kJ_mol": 4.1, "reaction_entropy_at_298_K_J_mol_K": -16.1, "ωB97M-V_reaction_free_energy_at_1_bar_kJ_mol": {"100 °C": -57.0, "200 °C": -54.8, "300 °C": -52.6, "400 °C": -50.3}, "paths": [{"whole_spin": "singlet", "tries": 64, "path": "The lowest found. A lower one may exist.", "stages": [{"no_barrier": "On the potential the free reactants can fall together into the products' complex with no barrier. ωB97X-D3(BJ) single points at 23 places on that approach, from +2 to -247 kJ/mol over those molecules in their lowest spins, show none over 4 kJ/mol, though one between two of them wouldn't show, and that functional and basis tend to bind more than ωB97M-V does."}], "lowest_complexes_found": [{"what": "the products' complex", "enthalpy_over_the_free_reactants_at_298_K_kJ_mol": {"ωB97M-V": -215.8, "PW6B95-D3(BJ)": -214.7, "PBE0-D3(BJ)": -222.1, "r²SCAN-D4": -240.1, "range": "25.4 kJ/mol, 11% of their mean size", "signs": "agree"}, "entropy_at_298_K_J_mol_K": -177.9, "parting": ["Cu–N 1.91 Å, order 0.59", "Si–Cl 3.82 Å, order 0.03"], "forming": ["Cu–Cl 2.10 Å, order 0.94", "Si–N 1.76 Å, order 0.96; summed over that group's 2 donor atoms, 0.98"], "charge_on_the_first_reactants_atoms_e": 0.37}, {"what": "the reactants' complex", "enthalpy_over_the_free_reactants_at_298_K_kJ_mol": {"ωB97M-V": -82.2, "PW6B95-D3(BJ)": -84.0, "PBE0-D3(BJ)": -96.9, "r²SCAN-D4": -129.7, "range": "47.5 kJ/mol, 48% of their mean size", "signs": "agree"}, "entropy_at_298_K_J_mol_K": -160.0, "parting": ["Cu–N 1.97 Å, order 0.53; summed over that group's 2 donor atoms, 1.04", "Si–Cl 2.04 Å, order 1.18"], "forming": ["Cu–Cl 3.25 Å, order 0.03", "Si–N 3.53 Å, order 0.04; summed over that group's 2 donor atoms, 0.06"], "other_bonds_between_the_two": ["Cu–Si 2.28 Å, order 0.61", "Cu–H 1.55 Å, order 0.44"], "charge_on_the_first_reactants_atoms_e": 0.08}]}], "rates": {"no_saddle": "The methods enter only by the reaction's free energy, so their agreement says nothing of the rate's error.", "°C": [100, 200, 300, 400], "log10_rate_constant_cm3_per_molecule_and_s": {"hard spheres": [-9.5, -9.5, -9.5, -9.4]}, "ωB97M-V_log10_chance_per_collision": [0.0, 0.0, 0.0, 0.0], "ωB97M-V_limited_at_300_°C_by": "the reactants' meeting, so this is only a ceiling, and the need to line up can make the real rate far lower"}, "doubts": ["Some of these results are doubtful; see the notes after them."], "notes_on_the_results": {"doubts": ["At 100 °C and 1 bar a complex's free energy in ωB97M-V is 92 kJ/mol under both the free reactants' and the products'. So once collisions have cooled it the pair can be held there, and the products may come far more slowly than this rate, which counts only free reactants."]}, "run_times": ["search over shapes, conformers and spins, with the learned potential OrbMol-v2, 4 runs (2 to 19 atoms): 8 to 107 s each on 4 vCPUs (AMD EPYC, Intel Xeon).", "ωB97X-D3(BJ) relaxations and vibrations, and single points in four functionals, in PySCF, 2 runs (16 to 19 atoms): 1,085 to 1,093 s each on 8 vCPUs (AMD EPYC).", "ωB97X-D3(BJ) relaxations and vibrations, and single points in four functionals, in PySCF (5 atoms): 66 s on 4 vCPUs (AMD EPYC).", "ωB97X-D3(BJ) relaxations and vibrations, and single points in four functionals, in PySCF (2 atoms): 22 s on 16 vCPUs (AMD EPYC).", "search for a reaction's path, with the learned potential OrbMol-v2 (21 atoms): 695 s on 16 vCPUs (AMD EPYC).", "ωB97X-D3(BJ) single points along a path, in PySCF (21 atoms): 1,187 s on 16 vCPUs (AMD EPYC).", "ωB97X-D3(BJ) relaxation of a complex, its vibrations, and single points in four functionals, in PySCF, 2 runs (21 atoms): 1,491 to 1,504 s each on 16 vCPUs (AMD EPYC, Intel Xeon).", "CCSD(T) in a triple-zeta basis, and MP2 in that and a quadruple-zeta one, in PySCF, 2 runs (16 to 19 atoms): 2,231 to 3,527 s each on 32 vCPUs (AMD EPYC, Intel Xeon).", "CCSD(T) in a triple-zeta basis, and MP2 in that and a quadruple-zeta one, in PySCF, 2 runs (2 to 5 atoms): 59 to 63 s each on 4 vCPUs (AMD EPYC)."]}